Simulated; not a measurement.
{"series": "Defects on a site of Y in bixbyite Y2O3, at the charge -2", "what_changes": "the guest", "about": "These values are gathered from the members' own records, and the series may have further members that aren't given here. A pair of members is compared in the methods that have both. The methods disagree on it if two put it in opposite orders, each by more than any stated margin, and it's otherwise too close to tell if one is within that margin. Signs are counted likewise. A percentage is null where the mean size is within the margin. Agreement between methods doesn't show that they're right.", "quantities": [{"quantity": "the relaxation volume with the Fermi level tied to the valence band's edge, in Å³", "methods_and_checks": ["Plane-wave PAW DFT, from supercells' stresses, with each method on its own lattice. Against measurements, and as a share of their mean size, HSE06 missed the volumes of 12 dopants in Si, Ge, GaAs and diamond by 20% on average, the pressure shifts of 16 levels in Si, Ge, GaAs and InP by 19%, and the traceless dipoles of 6 defects in Si and diamond by 26%, with every clear sign right. Most of those levels' shifts are largely the band's own. No other host was checked, and so no oxide or nitride."], "members": [{"member": "Bi on a site of Y", "HSE06": 16.8, "DD-r²SCAN": 16.4, "r²SCAN": 16.5}, {"member": "Co on a site of Y", "HSE06": 4.2, "DD-r²SCAN": 3.7, "r²SCAN": 3.0}, {"member": "Cu on a site of Y", "HSE06": 5.8, "DD-r²SCAN": 4.9, "r²SCAN": 4.9}, {"member": "Sb on a site of Y", "HSE06": 14.6, "DD-r²SCAN": 14.2, "r²SCAN": 14.3}], "agreement": {"margin": 0.7, "all methods": {"on_each_member's_sign": {"agree": 4, "disagree": 0}, "on_each_pair's_order": {"agree": 6, "disagree": 0}}, "DD-r²SCAN against HSE06": {"on_each_member's_sign": {"agree": 4, "disagree": 0}, "on_each_pair's_order": {"agree": 6, "disagree": 0}, "mean_difference": -0.55, "mean_absolute_difference_as_percent_of_the_mean_size": 5.3, "mean_absolute_difference_in_changes_between_members_as_percent_of_their_mean_size": 3.4}, "r²SCAN against HSE06": {"on_each_member's_sign": {"agree": 4, "disagree": 0}, "on_each_pair's_order": {"agree": 6, "disagree": 0}, "mean_difference": -0.675, "mean_absolute_difference_as_percent_of_the_mean_size": 6.5, "mean_absolute_difference_in_changes_between_members_as_percent_of_their_mean_size": 7.1}}}]}